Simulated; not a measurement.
{"material": "amorphous Al₇₄Si₂₆ oxide", "family": "silicate, aluminate and oxynitride glasses", "design": {"Al": 74, "Mg": 0, "Sr": 0, "La": 0, "Y": 0, "Sc": 0, "Ta": 0, "Ti": 0, "nitrogen": 0}, "nominal_atomic_percent": {"Al": 28.14, "Si": 9.89, "O": 61.98}, "method": "One small cell of this glass, which a learned potential quenched from the melt. r²SCAN in the DFT code relaxed the atoms without spin, in a cell whose volume the potential had set, and HSE06 was run on the result. A gap lies between a cell's highest filled and lowest empty levels at Γ, so tail and defect states count. The formation energy is from the elements' crystals and O₂ and N₂ molecules, with no correction. The quench is many orders of magnitude faster than any real melt's, and the glass has no hydrogen or pores, so a deposited film may be denser or lighter. This composition may crystallise or unmix when it is really melted.", "check_against_measurements": "None of these values has been checked against measurements.", "atoms_in_the_cell": {"Al": 22, "O": 49, "Si": 8}, "shows_crystalline_order": false, "formation_energy_ev_per_atom": -3.039, "r2scan_gap_ev": 3.883, "hse06_gap_ev": 4.996, "relaxation": {"converged": true, "steps": 5, "energy_change_ev": -0.078, "largest_force_left_ev_per_angstrom": 0.021}, "structure_from_the_learned_potential": {"cubic_cell_side_angstrom": 9.912, "positions_angstrom": {"Al": [[1.971, 5.418, 7.829], [0.55, 6.777, 5.272], [6.713, 1.24, 3.609], [3.992, 0.868, 3.205], [3.396, 8.553, 1.952], [8.597, 9.071, 5.547], [2.92, 6.032, 3.953], [5.43, 6.8, 2.033], [7.682, 9.713, 8.06], [7.139, 3.291, 8.593], [7.598, 4.92, 0.811], [2.972, 0.639, 7.093], [9.288, 4.61, 7.744], [8.991, 0.162, 2.611], [3.493, 7.492, 6.846], [1.967, 3.732, 0.125], [2.834, 0.419, 0.013], [5.53, 9.149, 5.616], [4.588, 4.742, 9.895], [0.777, 8.647, 8.101], [1.195, 2.073, 2.079], [7.106, 3.522, 5.547]], "O": [[7.705, 1.387, 9.009], [7.615, 2.516, 4.288], [9.755, 8.077, 9.429], [4.615, 7.242, 8.209], [1.01, 5.796, 3.731], [0.836, 4.161, 8.66], [8.081, 9.889, 4.089], [6.714, 6.932, 3.128], [5.774, 7.437, 5.45], [0.561, 8.642, 4.991], [3.771, 6.984, 2.735], [9.239, 9.268, 7.24], [2.543, 6.871, 5.411], [5.352, 0.182, 4.157], [8.107, 3.419, 7.079], [1.973, 0.879, 5.66], [8.496, 7.294, 5.181], [3.836, 3.774, 1.248], [2.817, 9.344, 3.601], [3.517, 2.204, 7.601], [7.115, 5.158, 5.114], [1.936, 7.296, 7.782], [4.271, 9.814, 8.98], [3.858, 0.319, 1.559], [1.845, 0.096, 8.362], [5.913, 5.513, 0.902], [3.947, 9.181, 6.407], [9.538, 8.536, 2.083], [5.511, 3.122, 6.143], [9.419, 1.572, 1.327], [0.358, 5.612, 6.654], [3.814, 4.586, 3.792], [1.025, 6.429, 1.251], [6.979, 9.698, 6.438], [3.376, 4.758, 6.886], [8.721, 5.25, 2.055], [1.063, 3.907, 1.763], [7.229, 0.744, 1.875], [5.383, 3.822, 8.573], [0.651, 0.828, 3.323], [6.716, 8.696, 9.046], [5.191, 2.312, 3.016], [2.743, 2.257, 3.102], [2.959, 5.087, 9.369], [4.844, 7.974, 0.846], [2.002, 8.767, 0.858], [8.062, 4.907, 9.018], [7.243, 3.169, 0.627], [2.005, 1.96, 0.453]], "Si": [[7.899, 1.684, 0.735], [0.547, 7.956, 0.93], [3.964, 3.353, 2.805], [4.362, 3.493, 7.179], [0.383, 5.339, 2.25], [5.136, 8.446, 9.178], [1.516, 9.872, 4.452], [7.007, 6.667, 4.695]]}}, "structure_relaxed_by_dft": {"cubic_cell_side_angstrom": 9.912, "positions_angstrom": {"Al": [[1.969, 5.417, 7.813], [0.534, 6.788, 5.263], [6.712, 1.252, 3.615], [3.994, 0.875, 3.205], [3.392, 8.554, 1.961], [8.59, 9.079, 5.556], [2.93, 6.012, 3.968], [5.43, 6.799, 2.043], [7.699, 9.69, 8.072], [7.15, 3.301, 8.612], [7.607, 4.905, 0.849], [2.948, 0.671, 7.076], [9.289, 4.598, 7.733], [8.98, 0.139, 2.619], [3.517, 7.497, 6.85], [1.987, 3.721, 0.103], [2.857, 0.411, 0.002], [5.516, 9.172, 5.644], [4.594, 4.754, 9.874], [0.796, 8.652, 8.099], [1.187, 2.057, 2.07], [7.081, 3.52, 5.527]], "O": [[7.702, 1.385, 9.022], [7.615, 2.547, 4.253], [9.757, 8.108, 9.43], [4.649, 7.254, 8.205], [1.02, 5.797, 3.719], [0.853, 4.161, 8.636], [8.074, 9.895, 4.099], [6.708, 6.937, 3.142], [5.749, 7.459, 5.464], [0.558, 8.646, 4.989], [3.761, 6.979, 2.745], [9.254, 9.268, 7.235], [2.547, 6.879, 5.406], [5.346, 0.201, 4.176], [8.077, 3.424, 7.076], [1.959, 0.903, 5.64], [8.476, 7.302, 5.194], [3.85, 3.743, 1.21], [2.822, 9.347, 3.606], [3.501, 2.228, 7.609], [7.075, 5.173, 5.143], [1.954, 7.297, 7.785], [4.296, 9.807, 8.989], [3.868, 0.313, 1.562], [1.855, 0.107, 8.357], [5.917, 5.507, 0.912], [3.932, 9.203, 6.425], [9.525, 8.51, 2.087], [5.476, 3.087, 6.095], [9.414, 1.554, 1.321], [0.352, 5.621, 6.644], [3.827, 4.572, 3.764], [0.99, 6.421, 1.216], [6.984, 9.71, 6.453], [3.386, 4.775, 6.88], [8.727, 5.209, 2.107], [1.076, 3.906, 1.748], [7.24, 0.724, 1.887], [5.394, 3.837, 8.545], [0.646, 0.813, 3.312], [6.745, 8.682, 9.074], [5.182, 2.312, 3.019], [2.739, 2.25, 3.081], [2.956, 5.103, 9.368], [4.847, 7.966, 0.856], [1.998, 8.769, 0.866], [8.097, 4.881, 9.056], [7.226, 3.155, 0.647], [1.998, 1.947, 0.446]], "Si": [[7.888, 1.674, 0.747], [0.548, 7.966, 0.929], [3.961, 3.341, 2.775], [4.364, 3.502, 7.153], [0.392, 5.33, 2.243], [5.156, 8.448, 9.193], [1.522, 9.869, 4.447], [6.982, 6.679, 4.722]]}}, "run_times": ["a learned potential's quench at 7 K/ps in LAMMPS, 4 melts to a run, 4 runs (397 to 400 atoms): 3,901 to 3,987 s each on 4 vCPUs (AMD EPYC).", "a learned potential's quench of 6 small cells in LAMMPS (79 atoms): 285 s on 4 vCPUs (AMD EPYC).", "r²SCAN relaxation, 6 runs (79 to 84 atoms): 10 to 56 s each on 16 vCPUs (AMD EPYC).", "r²SCAN single point, 6 runs (79 to 84 atoms): 5 to 10 s each on 16 vCPUs (AMD EPYC, Intel Xeon).", "HSE06 single point, 6 runs (79 to 84 atoms): 12 to 25 s each on 16 vCPUs (AMD EPYC, Intel Xeon)."]}